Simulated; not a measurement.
{"series": "F at the grain boundaries of Rh (fcc)", "what_changes": "the boundary", "about": "These values are gathered from the members' own records, and the series may have further members that aren't given here. A pair of members is compared in the methods that have both. The methods disagree on it if two put it in opposite orders, each by more than any stated margin, and it's otherwise too close to tell if one is within that margin. Signs are counted likewise. A percentage is null where the mean size is within the margin. Agreement between methods doesn't show that they're right.", "quantities": [{"quantity": "segregation energy, in eV: the guest's lowest form at the boundary less its lowest in the bulk, so negative where it's bound", "methods_and_checks": ["r²SCAN relaxations, from a learned potential's search, with the other methods as single points on those structures, scaled to their own lattices. They're at 0 K, with one guest in a small periodic cell. In our tests on 14 cases in metals, twice the area moved the lowest segregation energy by 0.04 eV on average (6% of the mean size, and at most 0.20 eV), and the change in the work of separation by 0.05 eV on average (5% of the mean size, and at most 0.39 eV). Harder searches on other potentials found a form over 0.05 eV lower, in the bulk or at the boundary, in none of 40 random cases, and on the faces in 1 of 40. This sort missed its lab check, of segregation energies in metals. Differences between guests' enthalpies in one metal were off by 0.43 eV, or 139% of their measured size. The median of three of our higher-energy boundaries stood for a polycrystal. Ours is the lowest site's energy at 0 K, while a measurement is made hot, and averages over many sites."], "members": [{"member": "Σ3 (111)[1-10] symmetric tilt boundary", "r²SCAN": -0.17, "PBEsol": -0.18, "RPBE": -0.16}, {"member": "Σ11 (113)[1-10] symmetric tilt boundary", "r²SCAN": -0.81, "PBEsol": -0.8, "RPBE": -0.74}, {"member": "Σ3 (112)[1-10] symmetric tilt boundary", "r²SCAN": -1.05, "PBEsol": -1.04, "RPBE": -0.96}, {"member": "Σ9 (221)[1-10] symmetric tilt boundary", "r²SCAN": -1.23, "PBEsol": -1.27, "RPBE": -1.15}, {"member": "Σ5 (001) twist boundary", "r²SCAN": -1.37, "PBEsol": -1.35, "RPBE": -1.26}, {"member": "Σ9 (114)[1-10] symmetric tilt boundary", "r²SCAN": -0.87, "PBEsol": -0.88, "RPBE": -0.77}, {"member": "Σ7 (321)[-111] symmetric tilt boundary", "r²SCAN": -1.4, "PBEsol": -1.46, "RPBE": -1.29}, {"member": "Σ5 (210)[001] symmetric tilt boundary", "r²SCAN": -1.38, "PBEsol": -1.39, "RPBE": -1.18}, {"member": "Σ5 (310)[001] symmetric tilt boundary", "r²SCAN": -1.51, "PBEsol": -1.56, "RPBE": -1.33}], "agreement": {"margin": 0.05, "all methods": {"on_each_member's_sign": {"agree": 9, "disagree": 0}, "on_each_pair's_order": {"agree": 30, "disagree": 0, "too_close_to_tell": 6}}, "PBEsol against r²SCAN": {"on_each_member's_sign": {"agree": 9, "disagree": 0}, "on_each_pair's_order": {"agree": 33, "disagree": 0, "too_close_to_tell": 3}, "mean_difference": -0.0156, "mean_absolute_difference_as_percent_of_the_mean_size": 2.2, "mean_absolute_difference_in_changes_between_members_as_percent_of_their_mean_size": 7.1}, "RPBE against r²SCAN": {"on_each_member's_sign": {"agree": 9, "disagree": 0}, "on_each_pair's_order": {"agree": 30, "disagree": 0, "too_close_to_tell": 6}, "mean_difference": 0.106, "mean_absolute_difference_as_percent_of_the_mean_size": 9.7, "mean_absolute_difference_in_changes_between_members_as_percent_of_their_mean_size": 13.8}}}, {"quantity": "change in the ideal work of separation, in eV for each guest, when the boundary is parted into two free faces, with the guest in its lowest form on or just under either face", "methods_and_checks": ["r²SCAN relaxations, from a learned potential's search, with the other methods as single points on those structures, scaled to their own lattices. They're at 0 K, with one guest in a small periodic cell. In our tests on 14 cases in metals, twice the area moved the lowest segregation energy by 0.04 eV on average (6% of the mean size, and at most 0.20 eV), and the change in the work of separation by 0.05 eV on average (5% of the mean size, and at most 0.39 eV). Harder searches on other potentials found a form over 0.05 eV lower, in the bulk or at the boundary, in none of 40 random cases, and on the faces in 1 of 40. This sort passed its lab check, of the sign of a guest's effect on cohesion in metals. Most of those measurements are loose, and the size of the change is unchecked."], "members": [{"member": "Σ3 (111)[1-10] symmetric tilt boundary", "note": "In r²SCAN, on the faces, the cell without the guest is magnetic, which may be an artefact.", "r²SCAN": -3.54, "PBEsol": -3.77, "RPBE": -3.45}, {"member": "Σ11 (113)[1-10] symmetric tilt boundary", "r²SCAN": -3.44, "PBEsol": -3.73, "RPBE": -3.44}, {"member": "Σ3 (112)[1-10] symmetric tilt boundary", "r²SCAN": -3.21, "PBEsol": -3.51, "RPBE": -3.23}, {"member": "Σ9 (221)[1-10] symmetric tilt boundary", "note": "In r²SCAN, on the faces, the cell without the guest is magnetic, which may be an artefact.", "r²SCAN": -2.8, "PBEsol": -3.07, "RPBE": -2.85}, {"member": "Σ5 (001) twist boundary", "r²SCAN": -2.6, "PBEsol": -2.85, "RPBE": -2.61}, {"member": "Σ9 (114)[1-10] symmetric tilt boundary", "note": "In r²SCAN, on the faces, the cell without the guest is magnetic, which may be an artefact. So its faces are metastable, and the value of a guest that disturbs them is unsure by up to about 0.5 eV.", "r²SCAN": -3.43, "PBEsol": -3.7, "RPBE": -3.45}, {"member": "Σ7 (321)[-111] symmetric tilt boundary", "note": "In r²SCAN, on the faces, the cell without the guest is magnetic, which may be an artefact.", "r²SCAN": -2.89, "PBEsol": -3.17, "RPBE": -2.97}, {"member": "Σ5 (210)[001] symmetric tilt boundary", "note": "In r²SCAN, on the faces, the cell without the guest is magnetic, which may be an artefact.", "r²SCAN": -2.8, "PBEsol": -3.07, "RPBE": -2.95}, {"member": "Σ5 (310)[001] symmetric tilt boundary", "r²SCAN": -2.67, "PBEsol": -2.83, "RPBE": -2.69}], "agreement": {"margin": 0.05, "all methods": {"on_each_member's_sign": {"agree": 9, "disagree": 0}, "on_each_pair's_order": {"agree": 30, "disagree": 0, "too_close_to_tell": 6}}, "PBEsol against r²SCAN": {"on_each_member's_sign": {"agree": 9, "disagree": 0}, "on_each_pair's_order": {"agree": 32, "disagree": 0, "too_close_to_tell": 4}, "mean_difference": -0.258, "mean_absolute_difference_as_percent_of_the_mean_size": 8.5, "mean_absolute_difference_in_changes_between_members_as_percent_of_their_mean_size": 10.3}, "RPBE against r²SCAN": {"on_each_member's_sign": {"agree": 9, "disagree": 0}, "on_each_pair's_order": {"agree": 31, "disagree": 0, "too_close_to_tell": 5}, "mean_difference": -0.0289, "mean_absolute_difference_as_percent_of_the_mean_size": 1.6, "mean_absolute_difference_in_changes_between_members_as_percent_of_their_mean_size": 16.5}}}]}